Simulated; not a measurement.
{"reaction": "SiHF3 + AlH3 → SiH2F2 + AlH2F", "what": "Exchange of ligands in the gas: F on Si changes places with H on the Al of AlH3.", "about": "One reaction of two uncharged molecules in the gas. The first is a precursor for atomic layer or chemical vapour deposition, a fragment of one or the product of its earlier exchanges, and the other a co-reactant, etchant, by-product or radical that it may meet. Such reactions run where doses overlap, and are only analogues of those on a surface. The reaction was listed by rule, so the same pair may react faster in another way, and its molecules may never have been made. Each is taken as a monomer, though some, such as BH3 and many of Al's, dimerise. Formulas show which atoms are joined, and no multiple bonds.", "method": {"program": "PySCF 2.15.1, in Gaussian basis sets with density fitting. Elements beyond Kr have scalar-relativistic core potentials, and lighter ones no relativity.", "search": "The learned potential OrbMol-v2 searched each molecule's shapes, conformers and spins. It sought the path from random guesses with the bonds half made, and by drawing the free molecules together, and followed each saddle down on both sides. Isomers of one complex are taken to interconvert freely.", "structures": "The lowest few forms of each molecule and the lowest path's saddles were relaxed in ωB97X-D3(BJ), in def2-TZVP with def2-SVP on C and H. So were that path's intermediates, and the reactants' complex and the deepest one where the potential binds them by over 34 kJ/mol, in one whole spin. That functional also gave the harmonic vibrations (by finite differences), the dipoles, the Mayer bond orders and the Hirshfeld charges, whose free atoms are spherical, spin-restricted Hartree–Fock ones.", "energies": "Single points on those structures in def2-TZVPD, with no counterpoise correction. ωB97M-V is the main method, and each molecule has the spin that is lowest in it. Open shells are unrestricted, and so is a singlet saddle, pair's complex or molecule with a partly filled d shell, where ωB97X-D3(BJ) finds that lower. Those states were tested for stability only in that functional, from which the others start. The d⁰ molecules of Cr, Ru and Os were tested too, unless a doubt says otherwise, but are taken as open shells only where all four functionals prefer that by 8 kJ/mol or more, since exact exchange favours it. Other singlet molecules are restricted and untested. r²SCAN has no exact exchange, and usually puts barriers too low. Spin–orbit coupling is left out, but for the levels of free O, OH and halogen atoms, which are from separate first-order PBE0 runs in our DFT code.", "CCSD(T)": "On restricted Hartree–Fock orbitals with a frozen core, in def2-TZVPP, plus MP2's change on going to def2-QZVPP. It isn't extrapolated to a complete basis. Transition metals' outer s and p shells, and the d shells of Ga to Br and In to I, are correlated in these valence bases with no counterpoise correction, which overbinds their saddles and complexes (by up to 26 kJ/mol, or 39%, in a few tests in MP2).", "thermal_terms": "Ideal gases at 1 bar, of rigid rotors with unscaled harmonic vibrations, each in one conformer. The entropy of modes under about 100 cm⁻¹ is damped by Grimme's formula. All the methods share these terms.", "rates": "Transition-state theory from the free reactants over each saddle, with Eckart's tunnelling. That is in series with their meeting, as hard spheres 5 Å across, and with the products' parting, by detailed balance with such a meeting (or for a single product, with its falling apart at kT/h). They're forward rates, in the limit of high pressure, with any complex in a steady state. An error of 10 kJ/mol changes one eightfold at 300 °C. The shared entropies' error can be tenfold too, and isn't in the spread."}, "known_errors": ["Against measurements on small molecules, ωB97M-V missed three of our five marks. Its reaction enthalpies are off by 7 kJ/mol on average (8%) in 27 cases with no transition metal, which passed, and by 20 (24%) in 14 with one, which missed. Its 16 rates of abstraction are off threefold on average, which passed. Its 12 other rates are off twentyfold, and their changes between like cases by 106%, which missed. The worst are its only two of transition metals: Ti(NMe2)4 with NH3 is ten million times too slow, for no known reason, and Fe(CO)4 with H2, which changes spin, 20,000 times too fast. Its 20 activation energies are off by 7 kJ/mol (42%), which missed. In that order CCSD(T), which lacks that Ti case, is off by 6%, 16%, elevenfold, eightfold and 21%. Four more cases have no calculated rate. Nearly all the rates are of silanes and germanes, and none is of Mo, W, Ru, Rh or Ir, nor of an exchange between centres, a silylation, an addition to an oxo or a transfer of O.", "In 47 random cases with a rate, most of them small, a separate search from other random starts gave one over ten times higher in 1 (2%), by 300,000 times, and over ten times lower in 2.", "DFT refines only the potential's lowest saddle for a stage, unless that fails. "], "molecules": {"SiHF3": {"spin": "singlet", "reacting_bonds": ["Si–F 1.58 Å, order 1.16"], "charges_e": ["Si +0.61"], "dipole_D": 1.33, "symmetry_number": 3}, "AlH3": {"spin": "singlet", "reacting_bonds": ["Al–H 1.59 Å, order 0.95"], "charges_e": ["Al +0.49"], "dipole_D": 0.0, "symmetry_number": 6}, "SiH2F2": {"spin": "singlet", "reacting_bonds": ["Si–H 1.47 Å, order 0.95"], "charges_e": ["Si +0.53"], "dipole_D": 1.51, "symmetry_number": 2}, "AlH2F": {"spin": "singlet", "reacting_bonds": ["Al–F 1.66 Å, order 1.08"], "charges_e": ["Al +0.61"], "dipole_D": 1.37, "symmetry_number": 2}}, "reaction_enthalpy_at_298_K_kJ_mol": {"ωB97M-V": -28.3, "PW6B95-D3(BJ)": -29.9, "PBE0-D3(BJ)": -28.9, "r²SCAN-D4": -28.0, "CCSD(T)": -29.0, "range": "1.9 kJ/mol, 7% of their mean size", "signs": "agree"}, "of_which_zero_point_kJ_mol": 5.0, "reaction_entropy_at_298_K_J_mol_K": 18.1, "ωB97M-V_reaction_free_energy_at_1_bar_kJ_mol": {"100 °C": -35.1, "200 °C": -36.8, "300 °C": -38.4, "400 °C": -40.0}, "paths": [{"whole_spin": "singlet", "tries": 192, "path": "The lowest found. A lower one may exist.", "stages": [{"saddle_between": "the reactants' complex and the products' complex, by descents in DFT", "imaginary_mode_cm-1": "100i", "enthalpy_over_the_free_reactants_at_298_K_kJ_mol": {"ωB97M-V": -2.3, "PW6B95-D3(BJ)": -8.5, "PBE0-D3(BJ)": -7.7, "r²SCAN-D4": -11.7, "CCSD(T)": 3.7, "range": "15.4 kJ/mol, of values near zero", "signs": "differ"}, "of_which_zero_point_kJ_mol": 13.4, "entropy_at_298_K_J_mol_K": -143.8, "parting": ["Si–F 1.81 Å, order 0.61", "Al–H 1.70 Å, order 0.48"], "forming": ["Si–H 1.68 Å, order 0.49", "Al–F 1.84 Å, order 0.54"], "other_bonds_between_the_two": ["Si–Al 2.73 Å, order 0.20"], "charge_on_the_first_reactants_atoms_e": -0.08, "structure_Å": "F 0.00 0.00 0.00; Si -0.03 1.60 -0.02; H 1.38 1.86 -0.35; F 0.13 2.80 1.32; F -0.85 2.27 -1.21; Al -1.52 2.48 2.09; H -1.30 1.73 3.46; H -1.47 1.37 0.81; H -2.51 3.66 1.78"}], "lowest_complexes_found": [{"what": "the products' complex", "enthalpy_over_the_free_reactants_at_298_K_kJ_mol": {"ωB97M-V": -80.5, "PW6B95-D3(BJ)": -82.8, "PBE0-D3(BJ)": -77.5, "r²SCAN-D4": -82.4, "range": "5.3 kJ/mol, 7% of their mean size", "signs": "agree"}, "entropy_at_298_K_J_mol_K": -133.1, "parting": ["Si–F 2.44 Å, order 0.15", "Al–H 3.46 Å, order 0.00"], "forming": ["Si–H 1.46 Å, order 0.96", "Al–F 1.71 Å, order 0.86"], "other_bonds_between_the_two": ["F–Al 1.98 Å, order 0.36"], "charge_on_the_first_reactants_atoms_e": -0.09}]}], "rates": {"°C": [100, 200, 300, 400], "log10_rate_constant_cm3_per_molecule_and_s": {"ωB97M-V": [-13.6, -13.5, -13.4, -13.3], "PW6B95-D3(BJ)": [-12.7, -12.8, -12.9, -12.9], "PBE0-D3(BJ)": [-12.9, -12.9, -12.9, -12.9], "r²SCAN-D4": [-12.3, -12.5, -12.6, -12.6], "CCSD(T)": [-14.5, -14.2, -14.0, -13.8], "range": [2.2, 1.7, 1.4, 1.2]}, "ωB97M-V_log10_chance_per_collision": [-4.3, -4.2, -4.2, -4.1], "ωB97M-V_limited_at_300_°C_by": "a saddle", "ωB97M-V_tunnelling_factor_at_the_highest_saddle": [1.0, 1.0, 1.0, 1.0]}, "doubts": ["Some of these results are doubtful; see the notes after them."], "notes_on_the_results": {"doubts": ["Its highest saddle lies below the free reactants in electronic energy, where transition-state theory overstates the rate. No barrier was sought on the way into the complex before it."]}, "run_times": ["search over shapes, conformers and spins, with the learned potential OrbMol-v2, 4 runs (4 to 5 atoms): 10 to 14 s each on 4 vCPUs (AMD EPYC, Intel Xeon).", "ωB97X-D3(BJ) relaxations and vibrations, and single points in four functionals, in PySCF, 4 runs (4 to 5 atoms): 15 to 61 s each on 4 vCPUs (AMD EPYC).", "search for a reaction's path, with the learned potential OrbMol-v2, 2 runs (9 atoms): 176 to 415 s each on 16 vCPUs (AMD EPYC).", "ωB97X-D3(BJ) saddle search and vibrations, and single points in four functionals, in PySCF (9 atoms): 338 s on 8 vCPUs (AMD EPYC).", "ωB97X-D3(BJ) relaxation of a complex, its vibrations, and single points in four functionals, in PySCF (9 atoms): 241 s on 8 vCPUs (Intel Xeon).", "CCSD(T) in a triple-zeta basis, and MP2 in that and a quadruple-zeta one, in PySCF (9 atoms): 600 s on 8 vCPUs (Intel Xeon).", "CCSD(T) in a triple-zeta basis, and MP2 in that and a quadruple-zeta one, in PySCF, 4 runs (4 to 5 atoms): 7 to 62 s each on 4 vCPUs (AMD EPYC)."]}